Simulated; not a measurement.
{"reaction": "RhCl3 + SiH(CH3)3 → RhHCl2 + SiCl(CH3)3", "what": "Exchange of ligands in the gas: Cl on Rh changes places with H on the Si of SiH(CH3)3.", "about": "One reaction of two uncharged molecules in the gas. The first is a precursor for atomic layer or chemical vapour deposition, a fragment of one or the product of its earlier exchanges, and the other a co-reactant, etchant, by-product or radical that it may meet. Such reactions run where doses overlap, and are only analogues of those on a surface. The reaction was listed by rule, so the same pair may react faster in another way, and its molecules may never have been made. Each is taken as a monomer, though some, such as BH3 and many of Al's, dimerise. Formulas show which atoms are joined, and no multiple bonds.", "method": {"program": "PySCF 2.15.1, in Gaussian basis sets with density fitting. Elements beyond Kr have scalar-relativistic core potentials, and lighter ones no relativity.", "search": "The learned potential OrbMol-v2 searched each molecule's shapes, conformers and spins. It sought the path from random guesses with the bonds half made, and by drawing the free molecules together, and followed each saddle down on both sides. Isomers of one complex are taken to interconvert freely.", "structures": "The lowest few forms of each molecule and the lowest path's saddles were relaxed in ωB97X-D3(BJ), in def2-TZVP with def2-SVP on C and H. So were that path's intermediates, and the reactants' complex and the deepest one where the potential binds them by over 34 kJ/mol, in one whole spin. That functional also gave the harmonic vibrations (by finite differences), the dipoles, the Mayer bond orders and the Hirshfeld charges, whose free atoms are spherical, spin-restricted Hartree–Fock ones.", "energies": "Single points on those structures in def2-TZVPD, with no counterpoise correction. ωB97M-V is the main method, and each molecule has the spin that is lowest in it. Open shells are unrestricted, and so is a singlet saddle, pair's complex or molecule with a partly filled d shell, where ωB97X-D3(BJ) finds that lower. Those states were tested for stability only in that functional, from which the others start. The d⁰ molecules of Cr, Ru and Os were tested too, unless a doubt says otherwise, but are taken as open shells only where all four functionals prefer that by 8 kJ/mol or more, since exact exchange favours it. Other singlet molecules are restricted and untested. r²SCAN has no exact exchange, and usually puts barriers too low. Spin–orbit coupling is left out, but for the levels of free O, OH and halogen atoms, which are from separate first-order PBE0 runs in our DFT code.", "CCSD(T)": "On restricted Hartree–Fock orbitals with a frozen core, in def2-TZVPP, plus MP2's change on going to def2-QZVPP. It isn't extrapolated to a complete basis. Transition metals' outer s and p shells, and the d shells of Ga to Br and In to I, are correlated in these valence bases with no counterpoise correction, which overbinds their saddles and complexes (by up to 26 kJ/mol, or 39%, in a few tests in MP2).", "thermal_terms": "Ideal gases at 1 bar, of rigid rotors with unscaled harmonic vibrations, each in one conformer. The entropy of modes under about 100 cm⁻¹ is damped by Grimme's formula. All the methods share these terms.", "rates": "Transition-state theory from the free reactants over each saddle, with Eckart's tunnelling. That is in series with their meeting, as hard spheres 5 Å across, and with the products' parting, by detailed balance with such a meeting (or for a single product, with its falling apart at kT/h). They're forward rates, in the limit of high pressure, with any complex in a steady state. An error of 10 kJ/mol changes one eightfold at 300 °C. The shared entropies' error can be tenfold too, and isn't in the spread."}, "known_errors": ["Against measurements on small molecules, ωB97M-V missed three of our five marks. Its reaction enthalpies are off by 7 kJ/mol on average (8%) in 27 cases with no transition metal, which passed, and by 20 (24%) in 14 with one, which missed. Its 16 rates of abstraction are off threefold on average, which passed. Its 12 other rates are off twentyfold, and their changes between like cases by 106%, which missed. The worst are its only two of transition metals: Ti(NMe2)4 with NH3 is ten million times too slow, for no known reason, and Fe(CO)4 with H2, which changes spin, 20,000 times too fast. Its 20 activation energies are off by 7 kJ/mol (42%), which missed. In that order CCSD(T), which lacks that Ti case, is off by 6%, 16%, elevenfold, eightfold and 21%. Four more cases have no calculated rate. Nearly all the rates are of silanes and germanes, and none is of Mo, W, Ru, Rh or Ir, nor of an exchange between centres, a silylation, an addition to an oxo or a transfer of O.", "In 47 random cases with a rate, most of them small, a separate search from other random starts gave one over ten times higher in 1 (2%), by 300,000 times, and over ten times lower in 2.", "DFT refines only the potential's lowest saddle for a stage, unless that fails. "], "molecules": {"RhCl3": {"spin": "singlet", "other_spins_over_it_kJ_mol": {"triplet": {"ωB97M-V": 8.6, "PW6B95-D3(BJ)": -3.1, "PBE0-D3(BJ)": -10.5, "r²SCAN-D4": -22.6}, "quintet": {"ωB97M-V": 30.4, "PW6B95-D3(BJ)": 22.2, "PBE0-D3(BJ)": 11.1, "r²SCAN-D4": -10.9}}, "reacting_bonds": ["Rh–Cl 2.16 Å, order 1.09"], "charges_e": ["Rh +0.47"], "dipole_D": 2.44, "symmetry_number": 3}, "SiH(CH3)3": {"spin": "singlet", "reacting_bonds": ["Si–H 1.49 Å, order 0.94"], "charges_e": ["Si +0.36"], "dipole_D": 0.64, "symmetry_number": 3}, "RhHCl2": {"spin": "triplet", "other_spins_over_it_kJ_mol": {"singlet": {"ωB97M-V": 7.8, "PW6B95-D3(BJ)": 12.0, "PBE0-D3(BJ)": 18.5, "r²SCAN-D4": 26.8}}, "reacting_bonds": ["Rh–H 1.51 Å, order 0.94"], "charges_e": ["Rh +0.44"], "dipole_D": 0.22, "symmetry_number": 1}, "SiCl(CH3)3": {"spin": "singlet", "reacting_bonds": ["Si–Cl 2.08 Å, order 1.09"], "charges_e": ["Si +0.39"], "dipole_D": 2.32, "symmetry_number": 3}}, "reaction_enthalpy_at_298_K_kJ_mol": {"ωB97M-V": -139.0, "PW6B95-D3(BJ)": -129.8, "PBE0-D3(BJ)": -140.4, "r²SCAN-D4": -138.1, "CCSD(T)": -131.8, "range": "10.6 kJ/mol, 8% of their mean size", "signs": "agree"}, "of_which_zero_point_kJ_mol": -3.4, "reaction_entropy_at_298_K_J_mol_K": 15.6, "ωB97M-V_reaction_free_energy_at_1_bar_kJ_mol": {"100 °C": -145.0, "200 °C": -146.8, "300 °C": -148.7, "400 °C": -150.6}, "paths": [{"whole_spin": "singlet", "tries": 88, "path": "The lowest found. A lower one may exist.", "stages": [{"saddle_between": "the reactants' complex and the products' complex, by descents on the potential, whose saddle is like this one", "imaginary_mode_cm-1": "100i", "enthalpy_over_the_free_reactants_at_298_K_kJ_mol": {"ωB97M-V": -130.4, "PW6B95-D3(BJ)": -126.9, "PBE0-D3(BJ)": -137.0, "r²SCAN-D4": -141.3, "CCSD(T)": -138.6, "range": "14.4 kJ/mol, 11% of their mean size", "signs": "agree"}, "of_which_zero_point_kJ_mol": 4.1, "entropy_at_298_K_J_mol_K": -186.7, "parting": ["Rh–Cl 2.31 Å, order 0.76", "Si–H 2.07 Å, order 0.15"], "forming": ["Rh–H 1.49 Å, order 0.76", "Si–Cl 2.73 Å, order 0.26"], "other_bonds_between_the_two": ["Rh–Si 2.35 Å, order 0.69", "Rh–C 2.46 Å, order 0.24", "Rh–H 2.09 Å, order 0.13"], "charge_on_the_first_reactants_atoms_e": -0.38, "structure_Å": "Rh 0.00 0.00 0.00; Cl 1.04 0.38 -1.92; Cl 1.90 -0.73 1.02; Cl -2.03 0.58 -0.94; C 0.23 2.48 2.33; H -0.17 2.83 3.30; H 0.51 3.37 1.75; H 1.13 1.87 2.50; Si -1.09 1.50 1.45; H 0.56 1.37 0.19; C -1.26 -0.26 2.10; H -0.76 -1.12 1.60; H -0.82 -0.28 3.11; H -2.33 -0.52 2.09; C -2.63 2.52 1.39; H -2.75 3.03 2.36; H -3.52 1.92 1.16; H -2.53 3.29 0.61"}], "lowest_complexes_found": [{"what": "the products' complex", "enthalpy_over_the_free_reactants_at_298_K_kJ_mol": {"ωB97M-V": -211.6, "PW6B95-D3(BJ)": -197.2, "PBE0-D3(BJ)": -203.1, "r²SCAN-D4": -191.8, "range": "19.8 kJ/mol, 10% of their mean size", "signs": "agree"}, "entropy_at_298_K_J_mol_K": -159.4, "parting": ["Rh–Cl 2.43 Å, order 0.43", "Si–H 3.62 Å, order 0.00"], "forming": ["Rh–H 1.49 Å, order 0.96", "Si–Cl 2.15 Å, order 0.81"], "charge_on_the_first_reactants_atoms_e": -0.24}, {"what": "the reactants' complex", "enthalpy_over_the_free_reactants_at_298_K_kJ_mol": {"ωB97M-V": -135.3, "PW6B95-D3(BJ)": -130.8, "PBE0-D3(BJ)": -141.0, "r²SCAN-D4": -145.9, "range": "15.1 kJ/mol, 11% of their mean size", "signs": "agree"}, "entropy_at_298_K_J_mol_K": -172.4, "parting": ["Rh–Cl 2.29 Å, order 0.90", "Si–H 1.84 Å, order 0.27"], "forming": ["Rh–H 1.53 Å, order 0.65", "Si–Cl 3.33 Å, order 0.00"], "other_bonds_between_the_two": ["Rh–Si 2.36 Å, order 0.69", "Rh–C 2.47 Å, order 0.23", "Rh–H 2.08 Å, order 0.14"], "charge_on_the_first_reactants_atoms_e": -0.4}]}, {"whole_spin": "triplet", "tries": 152, "path": "The lowest that one search found. A lower one may exist.", "another_search": "Those tries were in two searches, of which the other gave a path that DFT didn't confirm whole.", "stages": [{"saddle_between": "the reactants' complex and the products' complex, by descents in DFT", "imaginary_mode_cm-1": "110i", "enthalpy_over_the_free_reactants_at_298_K_kJ_mol": {"ωB97M-V": -80.6, "PW6B95-D3(BJ)": -81.4, "PBE0-D3(BJ)": -96.5, "r²SCAN-D4": -103.6, "range": "23.0 kJ/mol, 25% of their mean size", "signs": "agree"}, "of_which_zero_point_kJ_mol": 2.6, "entropy_at_298_K_J_mol_K": -160.3, "parting": ["Rh–Cl 2.33 Å, order 0.78", "Si–H 2.17 Å, order 0.09"], "forming": ["Rh–H 1.49 Å, order 0.82", "Si–Cl 2.57 Å, order 0.34"], "other_bonds_between_the_two": ["Rh–Si 2.64 Å, order 0.41"], "charge_on_the_first_reactants_atoms_e": -0.26, "spin_on_them": 2.03, "structure_Å": "Rh 0.00 0.00 0.00; Cl 1.83 1.00 -0.82; Cl -2.02 -0.70 -0.70; Cl 0.09 -0.18 2.32; C 0.38 -3.35 -0.57; H 0.52 -4.41 -0.28; H 1.18 -3.08 -1.27; H -0.59 -3.25 -1.08; Si 0.42 -2.39 1.04; H 0.63 -1.14 -0.72; C 2.16 -2.41 1.68; H 2.59 -3.41 1.50; H 2.77 -1.68 1.13; H 2.22 -2.17 2.75; C -0.96 -3.05 2.09; H -0.81 -2.83 3.16; H -1.91 -2.61 1.77; H -1.02 -4.14 1.94"}]}], "rates": {"whole_spin": "singlet", "°C": [100, 200, 300, 400], "log10_rate_constant_cm3_per_molecule_and_s": {"ωB97M-V": [-9.5, -9.5, -9.4, -9.4], "PW6B95-D3(BJ)": [-9.5, -9.5, -9.4, -9.4], "PBE0-D3(BJ)": [-9.5, -9.5, -9.4, -9.4], "r²SCAN-D4": [-9.5, -9.5, -9.4, -9.4], "CCSD(T)": [-9.5, -9.5, -9.4, -9.4], "range": [0.0, 0.0, 0.0, 0.0]}, "ωB97M-V_log10_chance_per_collision": [0.0, 0.0, 0.0, 0.0], "ωB97M-V_limited_at_300_°C_by": "the reactants' meeting, so this is only a ceiling, and the need to line up can make the real rate far lower", "ωB97M-V_tunnelling_factor_at_the_highest_saddle": [1.0, 1.0, 1.0, 1.0]}, "doubts": ["Some of these results are doubtful; see the notes after them."], "notes_on_the_results": {"doubts": ["RhCl3 is lower as a triplet in PW6B95-D3(BJ) (3 kJ/mol) and PBE0-D3(BJ) (10 kJ/mol) and r²SCAN-D4 (23 kJ/mol), but every method's values are for the singlet.", "RhCl3 is lower as a quintet in r²SCAN-D4 (11 kJ/mol), but every method's values are for the singlet.", "CCSD(T) is unsure for RhHCl2, whose T1 diagnostic is 0.063.", "The rate is the singlet path's, which the products in their lowest spins can reach only by a change of spin. That crossing wasn't calculated, and can make it far slower, unless they can first form in that spin at little cost.", "Its highest saddle lies below the free reactants in electronic energy, where transition-state theory overstates the rate. No barrier was sought on the way into the complex before it."]}, "run_times": ["search over shapes, conformers and spins, with the learned potential OrbMol-v2, 4 runs (4 to 14 atoms): 17 to 29 s each on 4 vCPUs (AMD EPYC, Intel Xeon).", "ωB97X-D3(BJ) relaxations and vibrations, and single points in four functionals, in PySCF, 2 runs (4 atoms): 741 to 2,170 s each on 16 vCPUs (AMD EPYC, Intel Xeon).", "ωB97X-D3(BJ) relaxations and vibrations, and single points in four functionals, in PySCF (14 atoms): 213 s on 4 vCPUs (AMD EPYC).", "ωB97X-D3(BJ) relaxations and vibrations, and single points in four functionals, in PySCF (14 atoms): 279 s on 8 vCPUs (Intel Xeon).", "search for a reaction's path, with the learned potential OrbMol-v2, 3 runs (18 atoms): 484 to 647 s each on 16 vCPUs (AMD EPYC, Intel Xeon).", "ωB97X-D3(BJ) saddle search and vibrations, and single points in four functionals, in PySCF, 2 runs (18 atoms): 1,619 to 5,733 s each on 8 vCPUs (AMD EPYC).", "ωB97X-D3(BJ) relaxation of a complex, its vibrations, and single points in four functionals, in PySCF, 2 runs (18 atoms): 1,403 to 3,036 s each on 8 vCPUs (AMD EPYC, Intel Xeon).", "CCSD(T) in a triple-zeta basis, and MP2 in that and a quadruple-zeta one, in PySCF (18 atoms): 4,754 s on 32 vCPUs (Intel Xeon).", "ωB97X-D3(BJ) single points along a path, and a saddle search from its top, in PySCF (18 atoms): 12,777 s on 8 vCPUs (AMD EPYC).", "CCSD(T) in a triple-zeta basis, and MP2 in that and a quadruple-zeta one, in PySCF, 3 runs (4 to 14 atoms): 411 to 525 s each on 8 vCPUs (AMD EPYC, Intel Xeon).", "CCSD(T) in a triple-zeta basis, and MP2 in that and a quadruple-zeta one, in PySCF (14 atoms): 504 s on 16 vCPUs (AMD EPYC)."]}